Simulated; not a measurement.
{"series": "Selective deposition: each precursor on a layer of MeSO₃H [methanesulfonic acid] on amorphous Al₂O₃ with 7.2 OH per nm²", "what_changes": "the precursor", "about": "These values are gathered from the members' own records, and the series may have further members that aren't given here. A pair of members is compared in the methods that have both. The methods disagree on it if two put it in opposite orders, each by more than any stated margin, and it's otherwise too close to tell if one is within that margin. Signs are counted likewise. A percentage is null where the mean size is within the margin. Agreement between methods doesn't show that they're right.", "quantities": [{"quantity": "the whole precursor's adsorption energy on the full layer, in eV", "methods_and_checks": ["Plane-wave PAW DFT on slabs in the DFT code. Learned potentials proposed the structures, r²SCAN+rVV10 converged them, and any other method is a single point on those. Energies have no zero-point terms. Each member has the fastest of its searched reactions, by transition-state theory at 250 °C and 10 Pa, so the sort can change along the series. A product can fall back until its by-product leaves, or until a further step uses it up, which is assumed to take a second. An H atom that splits off an arriving molecule on a metal is assumed not to return. The layer is one packing in a small periodic cell, on an ideal slab, and a missing molecule repeats in every cell. A real layer has a range of gaps, and boundaries and dirt, and can spread aside to make room. A co-reactant can also change it, as by hydrolysing a silane's remaining ligands. So these numbers don't say whether a real film grows. No barrier in a layer has been checked against a measurement. Forty cases on layers were searched again, from another seed and with twice the effort. In r²SCAN+rVV10, 76 bound states moved by 0.06 eV on average (5% of the binding), and three were lower by 0.2 to 0.9 eV. 126 reactions' tops moved by 0.15 eV (13% of their mean distance from the gas's level): 12 were lower by 0.2 to 1.3 eV, and 14 higher by 0.2 to 1.0. So the fastest rate at 250 °C moved over a hundredfold on 17 of 75 faces. Both searches share their potentials and their rules for sites, and can miss the same path. These are calculated steps on ideal slabs, and no forecast of whether or where a film grows, even where the methods agree. A rule that we built on such steps called 22 of 50 published cases of selective deposition rightly (44%), where always saying “no selectivity” gets 25."], "members": [{"member": "Mo(CO)₆ [hexacarbonylmolybdenum]", "r²SCAN+rVV10": -0.52, "rev-vdW-DF2": -0.32, "optB88-vdW": -0.65, "HSE06-D3(BJ)": -0.55, "ωB97M-V": -0.61}]}, {"quantity": "the energy of the fastest reaction's top on the full layer, from the reactants, in eV", "methods_and_checks": ["Plane-wave PAW DFT on slabs in the DFT code. Learned potentials proposed the structures, r²SCAN+rVV10 converged them, and any other method is a single point on those. Energies have no zero-point terms. Each member has the fastest of its searched reactions, by transition-state theory at 250 °C and 10 Pa, so the sort can change along the series. A product can fall back until its by-product leaves, or until a further step uses it up, which is assumed to take a second. An H atom that splits off an arriving molecule on a metal is assumed not to return. The layer is one packing in a small periodic cell, on an ideal slab, and a missing molecule repeats in every cell. A real layer has a range of gaps, and boundaries and dirt, and can spread aside to make room. A co-reactant can also change it, as by hydrolysing a silane's remaining ligands. So these numbers don't say whether a real film grows. No barrier in a layer has been checked against a measurement. Forty cases on layers were searched again, from another seed and with twice the effort. In r²SCAN+rVV10, 76 bound states moved by 0.06 eV on average (5% of the binding), and three were lower by 0.2 to 0.9 eV. 126 reactions' tops moved by 0.15 eV (13% of their mean distance from the gas's level): 12 were lower by 0.2 to 1.3 eV, and 14 higher by 0.2 to 1.0. So the fastest rate at 250 °C moved over a hundredfold on 17 of 75 faces. Both searches share their potentials and their rules for sites, and can miss the same path. These are calculated steps on ideal slabs, and no forecast of whether or where a film grows, even where the methods agree. A rule that we built on such steps called 22 of 50 published cases of selective deposition rightly (44%), where always saying “no selectivity” gets 25."], "members": [{"member": "Mo(CO)₆ [hexacarbonylmolybdenum]", "note": "[CH₃O₃S]* + Mo(CO)₆ → [CH₃O₃S]Mo(CO)₅* + CO, where the inhibitor's group is in square brackets.", "r²SCAN+rVV10": 0.93, "rev-vdW-DF2": 1.03, "optB88-vdW": 0.8, "HSE06-D3(BJ)": 0.89, "ωB97M-V": 0.84}]}, {"quantity": "the whole precursor's adsorption energy on the layer with one molecule missing, in eV", "methods_and_checks": ["Plane-wave PAW DFT on slabs in the DFT code. Learned potentials proposed the structures, r²SCAN+rVV10 converged them, and any other method is a single point on those. Energies have no zero-point terms. Each member has the fastest of its searched reactions, by transition-state theory at 250 °C and 10 Pa, so the sort can change along the series. A product can fall back until its by-product leaves, or until a further step uses it up, which is assumed to take a second. An H atom that splits off an arriving molecule on a metal is assumed not to return. The layer is one packing in a small periodic cell, on an ideal slab, and a missing molecule repeats in every cell. A real layer has a range of gaps, and boundaries and dirt, and can spread aside to make room. A co-reactant can also change it, as by hydrolysing a silane's remaining ligands. So these numbers don't say whether a real film grows. No barrier in a layer has been checked against a measurement. Forty cases on layers were searched again, from another seed and with twice the effort. In r²SCAN+rVV10, 76 bound states moved by 0.06 eV on average (5% of the binding), and three were lower by 0.2 to 0.9 eV. 126 reactions' tops moved by 0.15 eV (13% of their mean distance from the gas's level): 12 were lower by 0.2 to 1.3 eV, and 14 higher by 0.2 to 1.0. So the fastest rate at 250 °C moved over a hundredfold on 17 of 75 faces. Both searches share their potentials and their rules for sites, and can miss the same path. These are calculated steps on ideal slabs, and no forecast of whether or where a film grows, even where the methods agree. A rule that we built on such steps called 22 of 50 published cases of selective deposition rightly (44%), where always saying “no selectivity” gets 25."], "members": [{"member": "Mo(CO)₆ [hexacarbonylmolybdenum]", "r²SCAN+rVV10": -0.75, "rev-vdW-DF2": -0.52, "optB88-vdW": -0.84, "HSE06-D3(BJ)": -0.76, "ωB97M-V": -0.83}]}, {"quantity": "the energy of the fastest reaction's top on the layer with one molecule missing, from the reactants, in eV", "methods_and_checks": ["Plane-wave PAW DFT on slabs in the DFT code. Learned potentials proposed the structures, r²SCAN+rVV10 converged them, and any other method is a single point on those. Energies have no zero-point terms. Each member has the fastest of its searched reactions, by transition-state theory at 250 °C and 10 Pa, so the sort can change along the series. A product can fall back until its by-product leaves, or until a further step uses it up, which is assumed to take a second. An H atom that splits off an arriving molecule on a metal is assumed not to return. The layer is one packing in a small periodic cell, on an ideal slab, and a missing molecule repeats in every cell. A real layer has a range of gaps, and boundaries and dirt, and can spread aside to make room. A co-reactant can also change it, as by hydrolysing a silane's remaining ligands. So these numbers don't say whether a real film grows. No barrier in a layer has been checked against a measurement. Forty cases on layers were searched again, from another seed and with twice the effort. In r²SCAN+rVV10, 76 bound states moved by 0.06 eV on average (5% of the binding), and three were lower by 0.2 to 0.9 eV. 126 reactions' tops moved by 0.15 eV (13% of their mean distance from the gas's level): 12 were lower by 0.2 to 1.3 eV, and 14 higher by 0.2 to 1.0. So the fastest rate at 250 °C moved over a hundredfold on 17 of 75 faces. Both searches share their potentials and their rules for sites, and can miss the same path. These are calculated steps on ideal slabs, and no forecast of whether or where a film grows, even where the methods agree. A rule that we built on such steps called 22 of 50 published cases of selective deposition rightly (44%), where always saying “no selectivity” gets 25."], "members": [{"member": "Mo(CO)₆ [hexacarbonylmolybdenum]", "note": "[CH₃O₃S]* + Mo(CO)₆ → [CH₃O₃S]Mo(CO)₅* + CO, where the inhibitor's group is in square brackets.", "r²SCAN+rVV10": 0.75, "rev-vdW-DF2": 0.9, "optB88-vdW": 0.59, "HSE06-D3(BJ)": 0.69, "ωB97M-V": 0.65}]}]}